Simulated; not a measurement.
{"formula": "Y3ScS6", "space_group": "Pnnm", "property": "orbital make-up of the electronic states", "method": {"name": "r²SCAN, with Löwdin's projections of the states", "program": "our DFT code", "known_error": "In our tests on 61 crystals, our DFT code and VASP agreed within 0.05 eV on a centre and 1 point on a share nine times in ten, but another choice of orbitals often changes a share by 10 to 60% of itself, and typically moves a centre by 0.1 eV, or by 0.3 for an early metal's d and 0.7 for a metal's p."}, "notes": ["Our DFT code projects the states on free atoms' orbitals, made orthogonal by Löwdin's method, and our own script averages over energy, so counts and shares are approximate.", "A shell's centre is the mean energy of the middle 80% of its filled states, over all its element's atoms, and its marks are the means around their 10% and 90% points. Its count includes its share of the bonds, so a formally empty shell has one too.", "Energies are from the valence-band top, and states are counted down to −17 eV. A shell may have gaps between its marks, so its centre is a mean and needn't be a level. Weight in a distant band can pull a mark far out, and the centre too.", "The shares of the highest filled and the lowest empty state are means over any states that are degenerate with them. Those within 0.3 eV can differ, since a flatter band nearby can outweigh that state.", "The rest of the states lies in shells that aren't named, such as most elements' outer s, or in no orbital, as between the atoms. Most metals' empty p shells aren't projected on, so their neighbours' counts and shares take in part of that weight.", "The d shells of Y and Sc are wide enough to take in part of the neighbours' states, so their weight in the filled states can be too high."], "structure": {"cell": {"a": 13.53, "b": 16.333, "c": 3.807}, "sites": [["Y", "4g", 0.2489, 0.1023, 0], ["Y", "4g", 0.3157, 0.8508, 0], ["Y", "4g", 0.4549, 0.2788, 0], ["Sc", "2a", 0, 0, 0], ["Sc", "2c", 0, 0.5, 0], ["S", "4g", 0.1075, 0.2483, 0], ["S", "4g", 0.12, 0.8859, 0], ["S", "4g", 0.1862, 0.71, 0], ["S", "4g", 0.1876, 0.4776, 0], ["S", "4g", 0.4073, 0.5783, 0], ["S", "4g", 0.4803, 0.1044, 0]], "relaxed_in": "r²SCAN", "starting_structure": "a guess, made by putting other elements into another crystal's structure, and relaxing or resizing it with learned potentials"}, "values": {"filled_shells": {"Y 4d": {"electrons_per_atom": 1.8, "centre_eV": null, "lower_mark_eV": null, "upper_mark_eV": -1.3}, "Sc 3d": {"electrons_per_atom": 1.6, "centre_eV": null, "lower_mark_eV": null, "upper_mark_eV": -1.3}, "S 3p": {"electrons_per_atom": 4.8, "centre_eV": -2.48, "lower_mark_eV": -4.1, "upper_mark_eV": -1.0}}, "shares_within_0.3_eV_of_the_valence_band_top_percent": {"S 3p": 92, "Y 4d": 4, "Sc 3d": 1, "the rest": 3}, "shares_within_0.3_eV_of_the_conduction_band_bottom_percent": {"Y 4d": 63, "Sc 3d": 21, "S 3p": 9, "the rest": 6}, "shares_of_the_highest_filled_state_percent": {"S 3p": 95, "Y 4d": 1, "the rest": 3}, "shares_of_the_lowest_empty_state_percent": {"Y 4d": 66, "Sc 3d": 20, "S 3p": 6, "the rest": 7}}, "ground_state": {"method": "r²SCAN", "program": "our DFT code", "energy_above_hull_meV_per_atom": 13, "magnetic_order": "none"}, "notes_on_the_results": {"notes": ["Part of Y 4d lies far down, among the s bands, which pull its lower mark down to −12.1 eV, and can pull its centre too, which comes out at −3.77 eV, so neither is given as a value.", "Part of Sc 3d lies far down, among the s bands, which pull its lower mark down to −9.4 eV, and can pull its centre too, which comes out at −2.99 eV, so neither is given as a value.", "The remaining notes are on the crystal's structure and ground state.", "At its size, the gap in r²SCAN is typically 20 to 40% too narrow, by our tests, and can be under half the real one."]}, "run_times": {"this_property": ["Our DFT code, r²SCAN single point with density of states (40 atoms, 72 k-points, 240-point k-mesh for the density of states): 3.5 min on 16 vCPUs (Intel Xeon)."]}}